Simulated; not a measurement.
{"subject": "Diffusion of Ag along the Σ3 (111)[1-10] symmetric tilt boundary of Cu (fcc)", "series": ["Solutes and the host's own atoms diffusing along the Σ3 (111)[1-10] symmetric tilt boundary of Cu (fcc), in which the moving element changes", "Diffusion of Ag along grain boundaries of Cu (fcc), in which the boundary changes", "Diffusion of Ag along the Σ3 (111)[1-10] symmetric tilt boundary of metals, in which the host changes"], "method": "Plane-wave PAW r²SCAN, at a cutoff of 450 eV, with no spin–orbit coupling, zero-point energy, tunnelling or entropy. The periodic cell has 144 sites and one defect, 8.8 Å from its images. Its size is fixed, as are the atoms at its second boundary, 12.4 Å away. The perfect crystal's cell has 108 sites, and meshes that are about as dense. A learned potential proposed the defect's forms and the hops between them, some of several atoms at once, within about 4.5 Å of the boundary. An optimiser of ours then relaxed on r²SCAN's forces the forms that might be lowest, and the forms and saddles of the lowest routes, aiming at 0.03 eV/Å, on 6 k-points and with a Gaussian smearing of 0.25 eV. Those runs had no spin. Hops in which atoms pass from site to site in a ring round the cell were left out. Each relaxed hop was traced from end to end, in steps that move no atom by more than about 1 Å, so a short one may have no points but its ends and its top. No frequencies were calculated. Each energy is a single point on 35 k-points, with a search for lower electronic states, extrapolated from a smearing of 0.15 eV. There the program solves a few k-points and interpolates to the rest, and the search's trials take a coarser mesh. The other methods are such single points on r²SCAN's deciding structures, on 35 k-points, scaled to their own volume of Cu: PBEsol (360 eV, lengths × 0.9964) and RPBE (360 eV, lengths × 1.0269). Lengths, charges and moments are r²SCAN's. A route is a chain of hops that carries Ag on without end, at least partly along the named direction, and its migration barrier is its highest point over that defect's lowest form. A guest and its vacancy or extra atom travel together, within about half the cell's width, so routes on which they part are left out. Each activation energy counts from the lowest state in its own cell, so where the boundary binds the mover it can have a higher one than the crystal and still carry more. An activation energy adds the cost of forming that defect from the lowest state of Ag in the same cell, with the host's atoms taken from or given to the perfect crystal.", "known_errors": "In random cases without a gap, a second search, twice as hard and on another potential, changed the easiest direction's value by 0.03 eV on average (2% of the mean value), and by over 0.1 eV in 4 of 32, and the other direction's by 0.02 eV on average (1% of the mean value), and by over 0.1 eV in 3 of 32. In tests, mostly of metals' grain boundaries, a new search in a cell of about twice the area changed the easiest direction's value by 0.15 eV on average (8% of the mean value), and by over 0.1 eV in 7 of 12, and the other direction's by 0.13 eV on average (6% of the mean value), and by over 0.1 eV in 3 of 11. One ordered boundary or interface at 0 K isn't a real one, which is more disordered and has many routes.", "lab_check": "This sort missed its lab check, of activation energies in metals. Differences between guests in one metal were off by 0.41 eV, or 148% of their measured size. Differences between metals' self-diffusion were off by 0.50 eV, or 54% of their measured size. Most guests' measurements are of the triple product, which includes segregation, and were compared with the route's top over the guest in the perfect crystal. The median of three of our higher-energy boundaries stood for a polycrystal. Each was taken in its easiest direction, though a real polycrystal needs the harder ones too.", "clean_boundary": {"method": "r²SCAN", "crystal": "fcc", "sigma": 3, "disorientation_deg": 60.0, "energy_J_m2": 0.024, "excess_volume_A": -0.0, "work_of_separation_J_m2": 3.15, "roomiest_hole_radius_A": 1.79, "roomiest_hole_radius_in_the_bulk_A": 1.79, "repeat_in_coincidence_cells": 1, "found_by": "A search of 3,379 trials on interatomic potentials, ranked by the learned PET-MAD, varied the grains' slide, the boundary's number of atoms and its repeat, at the crystal's composition. r²SCAN relaxed the lowest candidates, and this is the lowest of those that ended soundly, or the simplest that ties with it."}, "in_the_perfect_crystal": [{"defect": "Ag on a site", "searched": {"PET-MAD": {"starts": 5, "forms": 1}, "r²SCAN": {"forms": 1}}, "forms": [{"form": "A", "Ag": {"neighbours_A": {"Cu": [2.59, 2.59, 2.59, 2.59, 2.59, 2.59, 2.59, 2.59, 2.59, 2.59, 2.59, 2.59]}, "next_atom_beyond_those_A": 3.57, "Voronoi_volume_A3": 12.3, "from_the_nearest_Cu_site_A": 0.0, "Bader_charge_e": -0.17}, "over_the_lowest_form_eV": {"r²SCAN": 0.0}}], "lowest_form_over_the_lowest_state_of_Ag_here_eV": {"r²SCAN": 0.0, "PBEsol": 0.0, "RPBE": 0.0}}, {"defect": "Ag in place of Cu, with one Cu vacancy", "searched": {"PET-MAD": {"starts": 20, "forms": 6, "paths": 13}, "r²SCAN": {"forms": 2, "paths": 2, "further_tops_looked_at": 1}}, "forms": [{"form": "A", "Ag": {"neighbours_A": {"Cu": [2.55, 2.55, 2.55, 2.55, 2.59, 2.59, 2.63, 2.64, 2.64, 2.64, 2.69]}, "next_atom_beyond_those_A": 3.43, "Voronoi_volume_A3": 13.5, "from_the_nearest_Cu_site_A": 0.14, "Bader_charge_e": -0.15}, "emptiest_Cu_site_before_it_was_emptied": {"neighbours_A": {"Cu": [2.53, 2.53, 2.53, 2.53, 2.53, 2.53, 2.53, 2.53, 2.53, 2.53, 2.53, 2.53]}, "next_atom_beyond_those_A": 3.58, "Voronoi_volume_A3": 11.4}, "nearest_atom_to_that_site_now_A": 2.38, "Ag_to_that_A": 2.38, "over_the_lowest_form_eV": {"r²SCAN": 0.0}}, {"form": "B", "Ag": {"neighbours_A": {"Cu": [2.58, 2.59, 2.59, 2.59, 2.59, 2.59, 2.6, 2.6, 2.6, 2.6, 2.6, 2.6]}, "next_atom_beyond_those_A": 3.56, "Voronoi_volume_A3": 12.3, "from_the_nearest_Cu_site_A": 0.02, "Bader_charge_e": -0.17}, "emptiest_Cu_site_before_it_was_emptied": {"neighbours_A": {"Cu": [2.53, 2.53, 2.53, 2.53, 2.53, 2.53, 2.53, 2.53, 2.53, 2.53, 2.53, 2.53]}, "next_atom_beyond_those_A": 3.58, "Voronoi_volume_A3": 11.4}, "nearest_atom_to_that_site_now_A": 2.45, "Ag_to_that_A": 4.36, "over_the_lowest_form_eV": {"r²SCAN": 0.15}}], "lowest_form_over_the_lowest_state_of_Ag_here_eV": {"r²SCAN": 1.0, "PBEsol": 1.11, "RPBE": 0.87}, "main_hops": [{"hop": 1, "between_forms": ["A", "A"], "atoms_that_move_A": [["Ag", 2.24]], "Ag_at_the_top": {"neighbours_A": {"Cu": [2.44, 2.44, 2.44, 2.44, 2.77, 2.77, 2.77, 2.77]}, "next_atom_beyond_those_A": 3.3, "Voronoi_volume_A3": 15.3, "Bader_charge_e": -0.05}, "top_over_its_two_ends_eV": {"r²SCAN": [0.63, 0.63]}, "top_over_the_lowest_form_eV": {"r²SCAN": 0.63}}, {"hop": 2, "between_forms": ["A", "B"], "atoms_that_move_A": [["Cu", 2.43]], "Cu_at_the_top": {"neighbours_A": {"Cu": [2.34, 2.34, 2.34, 2.34]}, "next_atom_beyond_those_A": 2.72, "Voronoi_volume_A3": 14.4, "Bader_charge_e": 0.08}, "top_over_its_two_ends_eV": {"r²SCAN": [0.8, 0.65]}, "top_over_the_lowest_form_eV": {"r²SCAN": 0.8}}], "lowest_route_in_any_direction": {"hops_in_a_repeat": 7, "repeat_A": 2.53, "highest_hop": 2, "migration_barrier_eV": {"r²SCAN": 0.8, "PBEsol": 0.81, "RPBE": 0.69}}}, {"defect": "Ag as an interstitial, or on a site beside an interstitial Cu atom", "not_calculated": "The learned potential put this defect's forms, and any routes that it found, over 1 eV above another's."}], "at_the_boundary": [{"defect": "Ag on a site", "searched": {"PET-MAD": {"starts": 15, "forms": 3}, "r²SCAN": {"forms": 3}}, "forms": [{"form": "A", "Ag": {"height_A": 0.0, "neighbours_A": {"Cu": [2.58, 2.58, 2.58, 2.58, 2.59, 2.59, 2.59, 2.6, 2.6, 2.6, 2.6, 2.6]}, "next_atom_beyond_those_A": 3.56, "Voronoi_volume_A3": 12.3, "from_the_nearest_Cu_site_A": 0.02, "Bader_charge_e": -0.17}, "over_the_lowest_form_eV": {"r²SCAN": 0.0}}], "lowest_form_over_the_lowest_state_of_Ag_here_eV": {"r²SCAN": 0.0, "PBEsol": 0.0, "RPBE": 0.0}}, {"defect": "Ag in place of Cu, with one Cu vacancy", "searched": {"PET-MAD": {"starts": 59, "forms": 31, "paths": 109}, "r²SCAN": {"forms": 8, "paths": 3, "further_tops_looked_at": 18}}, "forms": [{"form": "A", "Ag": {"height_A": 0.13, "neighbours_A": {"Cu": [2.54, 2.55, 2.55, 2.56, 2.58, 2.59, 2.63, 2.63, 2.64, 2.67, 2.68]}, "next_atom_beyond_those_A": 3.42, "Voronoi_volume_A3": 13.6, "from_the_nearest_Cu_site_A": 0.15, "Bader_charge_e": -0.15}, "emptiest_Cu_site_before_it_was_emptied": {"height_A": 2.07, "neighbours_A": {"Cu": [2.53, 2.53, 2.53, 2.53, 2.53, 2.53, 2.53, 2.53, 2.53, 2.53, 2.53, 2.53]}, "next_atom_beyond_those_A": 3.57, "Voronoi_volume_A3": 11.4}, "nearest_atom_to_that_site_now_A": 2.38, "Ag_to_that_A": 2.38, "over_the_lowest_form_eV": {"r²SCAN": 0.0}}, {"form": "B", "Ag": {"height_A": 0.0, "neighbours_A": {"Cu": [2.54, 2.55, 2.55, 2.56, 2.59, 2.59, 2.63, 2.63, 2.63, 2.64, 2.67]}, "next_atom_beyond_those_A": 3.45, "Voronoi_volume_A3": 13.5, "from_the_nearest_Cu_site_A": 0.11, "Bader_charge_e": -0.15}, "emptiest_Cu_site_before_it_was_emptied": {"height_A": 0.0, "neighbours_A": {"Cu": [2.53, 2.53, 2.53, 2.53, 2.53, 2.53, 2.53, 2.53, 2.53, 2.53, 2.53, 2.53]}, "next_atom_beyond_those_A": 3.58, "Voronoi_volume_A3": 11.4}, "nearest_atom_to_that_site_now_A": 2.42, "Ag_to_that_A": 2.42, "over_the_lowest_form_eV": {"r²SCAN": 0.0}}, {"form": "C", "Ag": {"height_A": 0.0, "neighbours_A": {"Cu": [2.58, 2.58, 2.59, 2.59, 2.6, 2.6, 2.6, 2.6, 2.6, 2.6, 2.6, 2.6]}, "next_atom_beyond_those_A": 3.56, "Voronoi_volume_A3": 12.4, "from_the_nearest_Cu_site_A": 0.02, "Bader_charge_e": -0.16}, "emptiest_Cu_site_before_it_was_emptied": {"height_A": 0.0, "neighbours_A": {"Cu": [2.53, 2.53, 2.53, 2.53, 2.53, 2.53, 2.53, 2.53, 2.53, 2.53, 2.53, 2.53]}, "next_atom_beyond_those_A": 3.58, "Voronoi_volume_A3": 11.4}, "nearest_atom_to_that_site_now_A": 2.45, "Ag_to_that_A": 4.36, "over_the_lowest_form_eV": {"r²SCAN": 0.15}}], "lowest_form_over_the_lowest_state_of_Ag_here_eV": {"r²SCAN": 1.0, "PBEsol": 1.11, "RPBE": 0.87}, "main_hops": [{"hop": 1, "between_forms": ["B", "B"], "atoms_that_move_A": [["Ag", 2.3]], "Ag_at_the_top": {"height_A": 0.0, "neighbours_A": {"Cu": [2.39, 2.45, 2.45, 2.46, 2.74, 2.74, 2.75, 2.75]}, "next_atom_beyond_those_A": 3.25, "Voronoi_volume_A3": 15.3, "Bader_charge_e": -0.06}, "top_over_its_two_ends_eV": {"r²SCAN": [0.66, 0.66]}, "top_over_the_lowest_form_eV": {"r²SCAN": 0.67}}, {"hop": 2, "between_forms": ["C", "B"], "atoms_that_move_A": [["Cu", 2.42]], "Cu_at_the_top": {"height_A": 0.0, "neighbours_A": {"Cu": [2.27, 2.35, 2.36, 2.38, 2.67, 2.68, 2.68, 2.68]}, "next_atom_beyond_those_A": 3.2, "Voronoi_volume_A3": 14.3, "Bader_charge_e": 0.07}, "top_over_its_two_ends_eV": {"r²SCAN": [0.62, 0.77]}, "top_over_the_lowest_form_eV": {"r²SCAN": 0.77}}, {"hop": 3, "between_forms": ["C", "B"], "atoms_that_move_A": [["Cu", 2.44]], "Cu_at_the_top": {"height_A": 0.0, "neighbours_A": {"Cu": [2.27, 2.36, 2.36, 2.38, 2.66, 2.66, 2.72, 2.72]}, "next_atom_beyond_those_A": 3.13, "Voronoi_volume_A3": 14.3, "Bader_charge_e": 0.08}, "top_over_its_two_ends_eV": {"r²SCAN": [0.63, 0.77]}, "top_over_the_lowest_form_eV": {"r²SCAN": 0.78}}], "lowest_route_along_[1-10]": {"hops_in_a_repeat": 6, "repeat_A": {"[1-10]": 1.27, "[11-2]": 2.19}, "highest_hop": 3, "migration_barrier_eV": {"r²SCAN": 0.78, "PBEsol": 0.79, "RPBE": 0.66}}, "lowest_route_along_[11-2]": {"hops_in_a_repeat": 6, "repeat_A": {"[1-10]": 1.27, "[11-2]": 2.19}, "highest_hop": 3, "migration_barrier_eV": {"r²SCAN": 0.78, "PBEsol": 0.79, "RPBE": 0.66}}}, {"defect": "Ag as an interstitial, or on a site beside an interstitial Cu atom", "not_calculated": "The learned potential put this defect's forms, and any routes that it found, over 1 eV above another's."}], "result": {"in the perfect crystal": {"carried_in_r²SCAN_by": "Ag in place of Cu, with one Cu vacancy", "activation_energy_eV": {"r²SCAN": 1.8, "PBEsol": 1.92, "RPBE": 1.56}}, "along [1-10]": {"carried_in_r²SCAN_by": "Ag in place of Cu, with one Cu vacancy", "activation_energy_eV": {"r²SCAN": 1.78, "PBEsol": 1.9, "RPBE": 1.53}}, "along [11-2]": {"carried_in_r²SCAN_by": "Ag in place of Cu, with one Cu vacancy", "activation_energy_eV": {"r²SCAN": 1.78, "PBEsol": 1.9, "RPBE": 1.53}}, "segregation_energy_eV_negative_if_bound": {"r²SCAN": 0.0, "PBEsol": 0.0, "RPBE": 0.0}, "easiest_top_over_the_lowest_state_in_the_perfect_crystal_eV": {"r²SCAN": 1.78, "PBEsol": 1.9, "RPBE": 1.53}, "easiest_direction_less_the_perfect_crystal_eV": {"r²SCAN": -0.02, "PBEsol": -0.02, "RPBE": -0.03}, "agreement": "In r²SCAN, PBEsol and RPBE the difference is within 0.05 eV of zero.", "with_the_segregation_energy_counted": {"about": "That difference plus the segregation energy is the change in the activation energy of the flux of Ag, while it's dilute and in equilibrium with the perfect crystal. A strongly bound one soon fills its sites, and then gains less.", "easiest_direction_less_the_perfect_crystal_eV": {"r²SCAN": -0.02, "PBEsol": -0.02, "RPBE": -0.03}, "agreement": "In r²SCAN, PBEsol and RPBE the difference is within 0.05 eV of zero."}, "log10_rates": {"about": "The common logarithm of (kT/h) exp(−E/kT), per second, with that activation energy as E. The prefactor is assumed, and entropies and correlation are left out, so it may be off by a few powers of ten.", "at_100_C": {"easiest direction": {"r²SCAN": -11.2, "PBEsol": -12.8, "RPBE": -7.8, "spread": 5.0}, "perfect crystal": {"r²SCAN": -11.4, "PBEsol": -13.0, "RPBE": -8.2, "spread": 4.8}}, "at_400_C": {"easiest direction": {"r²SCAN": -0.2, "PBEsol": -1.1, "RPBE": 1.7, "spread": 2.8}, "perfect crystal": {"r²SCAN": -0.3, "PBEsol": -1.2, "RPBE": 1.5, "spread": 2.7}}}}, "structures": {"of": "Ag in place of Cu, with one Cu vacancy, at the boundary, relaxed in r²SCAN", "cell_A": [[7.5851, -4.3793, 0.0], [7.5851, 4.3793, 0.0], [0.0, 0.0, 24.7719]], "boundary_at_z_A": 12.39, "symbols": "Cu Cu Cu Cu Cu Cu Cu Cu Cu Cu Cu Cu Cu Cu Cu Cu Cu Cu Cu Cu Cu Cu Cu Cu Cu Cu Cu Cu Cu Cu Cu Cu Cu Cu Cu Cu Cu Cu Cu Cu Cu Cu Cu Cu Cu Cu Cu Cu Cu Cu Cu Cu Cu Cu Cu Cu Cu Cu Cu Cu Cu Cu Cu Cu Cu Cu Cu Cu Cu Cu Cu Cu Cu Cu Cu Cu Cu Cu Cu Cu Cu Cu Cu Cu Cu Cu Cu Cu Cu Cu Cu Cu Cu Cu Cu Cu Cu Cu Cu Cu Cu Cu Cu Cu Cu Cu Cu Cu Cu Cu Cu Cu Cu Cu Cu Cu Cu Cu Cu Cu Cu Cu Cu Cu Cu Cu Cu Cu Cu Cu Cu Cu Cu Cu Cu Cu Cu Cu Cu Cu Cu Cu Ag", "lowest_form_A": [[1.26, 0.0, 0.0], [3.79, -0.0, 0.0], [5.06, 2.19, 0.0], [5.06, -2.19, 0.0], [6.32, -0.0, 0.0], [7.58, 2.19, 0.0], [7.58, -2.19, 0.0], [8.85, 0.0, 0.0], [10.11, 2.19, 0.0], [10.11, -2.19, 0.0], [11.38, -0.0, 0.0], [13.91, -0.0, 0.0], [1.26, 1.46, 2.07], [2.52, 0.73, 4.13], [1.25, -0.01, 6.19], [1.25, 1.44, 8.26], [2.56, 0.76, 14.48], [1.28, 1.47, 16.52], [1.27, 0.01, 18.58], [2.53, 0.74, 20.65], [1.27, 1.46, 22.71], [3.79, 1.46, 2.07], [5.05, 0.72, 4.14], [3.78, -0.0, 6.2], [3.76, 1.44, 8.28], [5.02, 0.74, 10.32], [3.87, 0.02, 12.4], [5.08, 0.76, 14.47], [3.81, 1.48, 16.53], [3.8, 0.01, 18.58], [5.06, 0.74, 20.64], [3.8, 1.46, 22.71], [5.05, 3.65, 2.07], [6.31, 2.91, 4.12], [5.04, 2.18, 6.2], [5.03, 3.64, 8.26], [6.3, 2.92, 10.31], [5.07, 2.21, 12.38], [6.34, 2.94, 14.45], [5.07, 3.67, 16.52], [5.07, 2.2, 18.58], [6.33, 2.93, 20.65], [5.06, 3.65, 22.71], [5.05, -0.73, 2.07], [6.31, -1.46, 4.13], [5.04, -2.19, 6.18], [5.03, -0.73, 8.26], [6.29, -1.45, 10.31], [5.05, -2.17, 12.38], [6.32, -1.44, 14.46], [5.07, -0.72, 16.52], [5.07, -2.18, 18.58], [6.33, -1.45, 20.64], [5.06, -0.73, 22.71], [6.31, 1.46, 2.07], [7.57, 0.72, 4.12], [6.31, -0.01, 6.2], [6.3, 1.45, 8.26], [7.57, 0.7, 10.3], [6.33, 0.02, 12.38], [7.6, 0.74, 14.45], [6.34, 1.48, 16.52], [6.33, 0.01, 18.58], [7.59, 0.74, 20.64], [6.32, 1.46, 22.71], [7.58, 3.65, 2.07], [8.84, 2.92, 4.13], [7.56, 2.18, 6.18], [7.56, 3.64, 8.23], [8.82, 2.87, 10.24], [7.58, 2.17, 12.37], [8.87, 2.92, 14.47], [7.6, 3.66, 16.52], [7.6, 2.2, 18.58], [8.86, 2.93, 20.64], [7.59, 3.65, 22.71], [7.58, -0.73, 2.06], [8.84, -1.47, 4.13], [7.57, -2.2, 6.18], [7.57, -0.75, 8.26], [8.85, -1.51, 10.32], [7.56, -2.13, 12.37], [8.86, -1.45, 14.45], [7.6, -0.72, 16.52], [7.59, -2.18, 18.58], [8.85, -1.45, 20.64], [7.59, -0.73, 22.7], [8.84, 1.46, 2.07], [10.1, 0.73, 4.13], [8.84, -0.01, 6.18], [8.83, 1.44, 8.23], [10.09, 0.71, 10.3], [8.85, 0.01, 12.38], [10.12, 0.74, 14.45], [8.86, 1.47, 16.52], [8.86, 0.01, 18.58], [10.12, 0.74, 20.64], [8.85, 1.46, 22.7], [10.11, 3.65, 2.07], [11.37, 2.92, 4.13], [10.09, 2.19, 6.18], [10.09, 3.66, 8.26], [11.32, 2.96, 10.32], [10.14, 2.16, 12.37], [11.38, 2.94, 14.45], [10.13, 3.66, 16.52], [10.12, 2.2, 18.58], [11.38, 2.93, 20.64], [10.12, 3.65, 22.71], [10.11, -0.73, 2.07], [11.36, -1.46, 4.14], [10.1, -2.2, 6.2], [10.09, -0.75, 8.26], [11.36, -1.48, 10.32], [10.16, -2.11, 12.4], [11.4, -1.44, 14.47], [10.13, -0.72, 16.52], [10.12, -2.18, 18.58], [11.38, -1.45, 20.64], [10.12, -0.73, 22.7], [11.37, 1.46, 2.06], [12.63, 0.73, 4.12], [11.36, 0.0, 6.19], [11.34, 1.47, 8.26], [12.6, 0.74, 10.3], [11.39, 0.02, 12.38], [12.65, 0.75, 14.45], [11.39, 1.47, 16.52], [11.39, 0.01, 18.58], [12.65, 0.74, 20.64], [11.38, 1.46, 22.71], [13.9, 1.46, 2.06], [15.16, 0.72, 4.13], [13.88, -0.01, 6.18], [13.87, 1.46, 8.23], [15.1, 0.75, 10.24], [13.88, 0.03, 12.37], [15.17, 0.76, 14.47], [13.92, 1.48, 16.52], [13.92, 0.01, 18.58], [15.18, 0.74, 20.64], [13.91, 1.46, 22.7], [1.33, 0.05, 12.26]], "top_of_the_easiest_route_A": [[1.26, 0.0, 0.0], [3.79, 0.0, 0.0], [5.06, 2.19, 0.0], [5.06, -2.19, 0.0], [6.32, 0.0, 0.0], [7.58, 2.19, 0.0], [7.58, -2.19, 0.0], [8.85, 0.0, 0.0], [10.11, 2.19, 0.0], [10.11, -2.19, 0.0], [11.38, 0.0, 0.0], [13.91, 0.0, 0.0], [1.26, 1.46, 2.06], [2.52, 0.73, 4.12], [1.26, 0.0, 6.18], [1.25, 1.46, 8.24], [2.57, 0.79, 10.28], [2.57, 0.79, 14.49], [1.25, 1.46, 16.53], [1.26, 0.0, 18.59], [2.52, 0.74, 20.65], [1.26, 1.46, 22.71], [3.79, 1.46, 2.07], [5.05, 0.73, 4.12], [3.78, 0.01, 6.18], [3.79, 1.48, 8.23], [5.09, 0.72, 10.24], [4.25, 1.22, 12.39], [5.09, 0.72, 14.54], [3.79, 1.48, 16.54], [3.78, 0.01, 18.59], [5.05, 0.74, 20.65], [3.79, 1.46, 22.71], [5.05, 3.65, 2.07], [6.32, 2.92, 4.12], [5.05, 2.2, 6.18], [5.04, 3.66, 8.27], [6.29, 2.92, 10.34], [6.29, 2.92, 14.44], [5.04, 3.66, 16.5], [5.05, 2.2, 18.59], [6.32, 2.92, 20.65], [5.05, 3.65, 22.71], [5.05, -0.73, 2.06], [6.31, -1.46, 4.12], [5.05, -2.19, 6.18], [5.04, -0.73, 8.23], [6.28, -1.46, 10.3], [4.99, -2.14, 12.39], [6.28, -1.46, 14.47], [5.04, -0.73, 16.54], [5.04, -2.19, 18.59], [6.31, -1.46, 20.65], [5.05, -0.73, 22.71], [6.32, 1.46, 2.06], [7.58, 0.73, 4.12], [6.31, 0.0, 6.18], [6.32, 1.47, 8.23], [7.56, 0.74, 10.3], [6.29, -0.0, 12.39], [7.56, 0.74, 14.47], [6.32, 1.47, 16.55], [6.31, 0.0, 18.59], [7.58, 0.73, 20.65], [6.32, 1.46, 22.71], [7.58, 3.65, 2.06], [8.85, 2.92, 4.12], [7.58, 2.19, 6.18], [7.57, 3.65, 8.24], [8.83, 2.9, 10.28], [7.47, 2.19, 12.39], [8.83, 2.9, 14.5], [7.57, 3.65, 16.53], [7.58, 2.19, 18.6], [8.85, 2.92, 20.65], [7.58, 3.65, 22.71], [7.58, -0.73, 2.06], [8.84, -1.46, 4.12], [7.57, -2.19, 6.18], [7.57, -0.73, 8.24], [8.8, -1.44, 10.29], [7.47, -2.15, 12.39], [8.8, -1.44, 14.48], [7.57, -0.73, 16.53], [7.57, -2.19, 18.59], [8.84, -1.46, 20.65], [7.58, -0.73, 22.71], [8.85, 1.46, 2.06], [10.11, 0.73, 4.13], [8.84, 0.0, 6.18], [8.84, 1.45, 8.24], [10.1, 0.72, 10.32], [8.75, 0.09, 12.39], [10.1, 0.72, 14.45], [8.84, 1.45, 16.53], [8.84, 0.0, 18.59], [10.11, 0.73, 20.64], [8.85, 1.46, 22.71], [10.11, 3.65, 2.06], [11.37, 2.92, 4.12], [10.11, 2.19, 6.19], [10.1, 3.66, 8.25], [11.34, 2.96, 10.35], [10.1, 2.14, 12.39], [11.34, 2.96, 14.42], [10.1, 3.66, 16.52], [10.11, 2.19, 18.58], [11.37, 2.92, 20.65], [10.11, 3.65, 22.71], [10.11, -0.73, 2.07], [11.37, -1.46, 4.13], [10.1, -2.18, 6.19], [10.11, -0.73, 8.26], [11.38, -1.47, 10.37], [9.9, -1.96, 12.38], [11.38, -1.47, 14.4], [10.11, -0.73, 16.51], [10.1, -2.18, 18.58], [11.37, -1.46, 20.64], [10.11, -0.73, 22.71], [11.37, 1.46, 2.07], [12.64, 0.73, 4.13], [11.37, 0.0, 6.2], [11.36, 1.47, 8.26], [12.61, 0.75, 10.32], [11.36, 0.0, 12.39], [12.61, 0.75, 14.45], [11.36, 1.47, 16.51], [11.37, 0.0, 18.57], [12.63, 0.73, 20.65], [11.37, 1.46, 22.71], [13.9, 1.46, 2.06], [15.16, 0.73, 4.12], [13.9, 0.0, 6.19], [13.89, 1.46, 8.24], [15.13, 0.74, 10.28], [13.83, 0.0, 12.39], [15.13, 0.74, 14.49], [13.89, 1.46, 16.53], [13.9, 0.0, 18.58], [15.16, 0.73, 20.65], [13.9, 1.46, 22.71], [1.35, 0.03, 12.39]]}, "run_times": ["search for forms and paths on the learned potential PET-MAD, 15 runs (107 to 144 atoms): 2 to 5,897 s each on 8 vCPUs (AMD EPYC, Intel Xeon).", "search for forms and paths on the learned potential PET-MAD, 2 runs (143 to 145 atoms): 529 to 5,017 s each on 16 vCPUs (AMD EPYC, Intel Xeon).", "r²SCAN relaxations of forms, paths and saddles in the DFT code, 25 runs (107 to 144 atoms): 112 to 859 s each on 8 vCPUs (AMD EPYC, AMD EPYC 9755, Intel Xeon, Intel Xeon Platinum 8488C).", "r²SCAN single point, with a search for lower electronic states, in the DFT code, 8 runs (108 to 144 atoms): 371 to 1,047 s each on 16 vCPUs (AMD EPYC, AMD EPYC 9755, Intel Xeon 6975P-C).", "PBEsol stresses of the perfect crystal, for its lattice, in the DFT code (1 atoms): 4 s on 16 vCPUs (AMD EPYC).", "PBEsol single point, with a search for lower electronic states, in the DFT code, 5 runs (143 to 144 atoms): 24 to 35 s each on one H100.", "RPBE stresses of the perfect crystal, for its lattice, in the DFT code (1 atoms): 5 s on 16 vCPUs (AMD EPYC).", "RPBE single point, with a search for lower electronic states, in the DFT code, 5 runs (143 to 144 atoms): 23 to 28 s each on one H100.", "r²SCAN single point, with a search for lower electronic states, in the DFT code (143 atoms): 47 s on one H100.", "PBEsol single point, with a search for lower electronic states, in the DFT code (144 atoms): 567 s on 16 vCPUs (AMD EPYC).", "RPBE single point, with a search for lower electronic states, in the DFT code (144 atoms): 441 s on 16 vCPUs (AMD EPYC).", "r²SCAN single point, with a search for lower electronic states, in the DFT code, 5 runs (107 to 108 atoms): 30 to 40 s each on one H200.", "PBEsol single point, with a search for lower electronic states, in the DFT code, 4 runs (107 to 108 atoms): 311 to 349 s each on 8 vCPUs (AMD EPYC).", "RPBE single point, with a search for lower electronic states, in the DFT code, 4 runs (107 to 108 atoms): 305 to 349 s each on 8 vCPUs (AMD EPYC)."]}